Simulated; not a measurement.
{"material": "P-4m2 AlGaAs₂(001) [zincblende (100)] on P4₂/mnm TiO₂(100)", "family": "junctions of semiconductors and insulators", "design": {"substrate": "TiO2", "film": "AlGaAs2", "fit": 1}, "method": "One abrupt interface between two stoichiometric slabs in vacuum, at 0 K, with the film strained to the substrate. Indices are on the axes of each space group's standard setting. Each crystal was relaxed beforehand in r²SCAN+rVV10 in VASP. The learned potential PET-MAD ranked its faces and endings, and with D3 chose the arrangement, and but for magnetic metals and some other magnets set the film's thinning and inner displacements and each slab's far face, which DFT holds as they are. r²SCAN+rVV10 in our DFT code (PAW, 480 eV, dipole correction) relaxed up to 6 Å on each side of the interface, and the same atoms of each slab alone, for up to three pairs of endings. The values are those of the pair with the highest work of separation less the cost of its two cuts, which is the potential's less what the bare slabs gain in DFT. Band edges are those of the unstrained bulk crystals in HSE06, plus any spin–orbit shift from r²SCAN in VASP, lined up by the atoms' potentials in each slab's middle, and followed to the interface along any field there.", "check_against_measurements": {"summary": "The valence offsets were compared with published measurements on 103 pairs, whatever face was measured, and the conduction offsets on 40, many of them derived from measured gaps. They were 0.91 and 0.93 eV off (root mean square). Half of the valence offsets were within 0.38 eV, but 19 missed by over 1 eV, and the worst by 3.9 eV. Sorted afterwards, those with a face that is said to be made neutral by a partly filled plane, or with a warning of a field, did no better than predicting no change, and those with a gap of over 6 eV were about 1.2 eV off. The work and the dipole are unchecked. About a fifth of the library was added after this comparison: most of its magnets, ordered alloys and semimetals, every crystal of over 24 atoms, and those with Pr, Nd or a noble gas.", "properties": {"valence offset": {"bar": "missed, with a mean error in a change of 0.92 eV, against a bar of 0.35 and 1.76 for predicting no change", "least_change_taken_as_resolved": "0.95 eV"}, "conduction offset": {"bar": "missed, with a mean error in a change of 0.70 eV, against a bar of 0.35 and 1.42 for predicting no change", "least_change_taken_as_resolved": "0.95 eV"}}}, "warnings": ["Under this face, AlGaAs₂'s ordered cell has planes with unlike shares of Ga and Al, where a random alloy's are alike. So its bare levels and the values belong to this ordering and ending, and needn't be the alloy's.", "AlGaAs₂ is a small ordered cell, which stands for a crystal whose mixed atoms are usually disordered. Its gap and band edges may differ from a random one's by a few tenths of an eV.", "Nothing tests how far the two crystals would react in time, or whether this interface could be grown. Other faces, endings or oxygen contents can give very different values."], "caution": "Some of these results are doubtful; see the notes after them.", "substrate": {"formula": "TiO2", "space_group": "P4_2/mnm", "lattice_lengths_A": [4.587, 4.587, 2.957], "face": "(100)", "cells_in_the_ending": 1, "outer_planes_before_relaxing": "O, Ti at 0.9 Å, O at 1.8 Å, O at 2.3 Å", "on_the_relaxed_bare_face": "each element's outermost atom lies at a depth of 0.0 Å for O and 1.0 Å for Ti", "hse06_gap_eV": 3.37, "r2scan_rvv10_gap_without_spin_orbit_coupling_eV": 2.21, "spin_orbit_coupling_included": false, "bare_ionisation_energy_eV": 8.38, "bare_electron_affinity_eV": 5.0}, "film": {"formula": "AlGaAs2", "space_group": "P-4m2", "lattice_lengths_A": [3.996, 3.996, 5.672], "face": "(001)", "cells_in_the_ending": 2, "outer_planes_before_relaxing": "Ga, As₂ at 1.4 Å, Al₂ at 2.8 Å", "on_the_relaxed_bare_face": "each element's outermost atom lies at a depth of 0.0 Å for Ga, 0.1 Å for As and 1.6 Å for Al", "note": "The lattice lengths are the unstrained crystal's, and the bare levels the strained film's.", "hse06_gap_eV": 1.75, "r2scan_rvv10_gap_without_spin_orbit_coupling_eV": 1.46, "spin_orbit_coupling_included": true, "bare_ionisation_energy_eV": 5.19, "bare_electron_affinity_eV": 3.44}, "fit": "6 cells of AlGaAs₂(001) on 7 of TiO₂(100), with [1-10] along [01-1], in 95.0 Å² and 264 atoms; the film is strained by +2.8% and −3.5% in the plane and +0.5% along its normal", "values": {"valence_offset_eV": 2.92, "conduction_offset_eV": 1.29, "work_of_separation_J_per_m2": 0.39, "shortest_distance_across_A": 1.96, "interface_dipole_eV": -0.27, "alignment": "staggered (type II), with the lower conduction edge in TiO₂ and the higher valence edge in AlGaAs₂"}, "standard_errors": {"valence_offset_eV": 0.2, "conduction_offset_eV": 0.2, "interface_dipole_eV": 0.2}, "definitions": {"valence_offset_eV": "The film's valence edge less the substrate's.", "conduction_offset_eV": "The film's conduction edge less the substrate's.", "work_of_separation_J_per_m2": "The energy to part the interface into two relaxed slabs, with the film still strained.", "shortest_distance_across_A": "The shortest distance between an atom of the substrate and one of the film.", "interface_dipole_eV": "How far joining raises the film's levels against the substrate's, from where a common vacuum level puts them.", "standard_errors": "Rough allowances for tied endings, a field in a slab, charge in r²SCAN's bands or a semimetal's gap on the k-mesh. They aren't statistical, and leave out the method's own error."}, "search": ["the learned potential PET-MAD, with D3's dispersion, relaxed 32 placings, and has a work of separation of 0.54 J/m² for this one", "TiO₂ ends, before relaxing and in one cell of its face, in O, Ti at 0.9 Å, O at 1.8 Å, O at 2.3 Å", "AlGaAs₂(001) is made neutral by a partly filled outer plane, and ends, before relaxing and in 2 cells of its face, in Ga, As₂ at 1.4 Å, Al₂ at 2.8 Å", "AlGaAs₂'s indices are on its ordered cell's axes, and its (001) is the (100) face of its parent zincblende"], "other_endings": [], "bonding": "shortest distance across 1.96 Å (Ga–O, the film's atom first); contacts within 1.17 times their covalent radii and 0.7 Å of both atoms' shortest: Ga–O 5.3 per nm² at 1.96–2.18 Å, Ga–Ti 1.1 per nm² at 2.75 Å, As–Ti 1.1 per nm² at 3.26 Å", "structure": {"cell_A": [[2.957, 4.587, 0.0], [-14.787, 9.175, 0.0], [0.0, 0.0, 53.76]], "symbols": "O Ti O O Ti O O Ti O O Ti O O Ti O O Ti O O Ti O O Ti O O Ti O O Ti O O Ti O O Ti O O Ti O O Ti O O Ti O O Ti O O Ti O O Ti O O Ti O O Ti O O Ti O O Ti O O Ti O O Ti O O Ti O O Ti O O Ti O O Ti O O Ti O O Ti O O Ti O O Ti O O Ti O O Ti O O Ti O O Ti O O Ti O O Ti O O Ti O O Ti O O Ti O O Ti O O Ti O O Ti O O Ti O O Ti O O Ti O O Ti O O Ti O O Ti O O Ti O O Ti O O Ti O O Ti O O Ti O O Ti O Ga As As Al Al As As Ga Ga As As Al Al As As Ga Ga As As Al Al As As Ga Ga As As Al Al As As Ga Ga As As Al Al As As Ga Ga As As Al Al As As Ga Ga As As Al Al As As Ga Ga As As Al Al As As Ga Ga As As Al Al As As Ga Ga As As Al Al As As Ga Ga As As Al Al As As Ga Ga As As Al Al As As Ga", "substrate_atoms": 168, "positions_from_the_learned_potential_A": [[-11.83, 10.89, 6.56], [-10.35, 11.39, 7.54], [-11.83, 12.59, 8.32], [-10.35, 10.18, 8.91], [-11.84, 9.14, 9.78], [-13.31, 8.33, 10.68], [-11.83, 10.62, 11.19], [-10.35, 11.47, 12.09], [-11.83, 12.37, 12.99], [-10.35, 10.07, 13.49], [-11.83, 9.18, 14.39], [-13.31, 8.28, 15.29], [-11.83, 10.57, 15.78], [-10.35, 11.47, 16.68], [-11.83, 12.37, 17.58], [-10.35, 10.07, 18.08], [-11.83, 9.18, 18.98], [-13.31, 8.33, 19.9], [-11.81, 10.6, 20.41], [-10.29, 11.47, 21.36], [-11.84, 12.49, 22.12], [-10.31, 10.23, 22.81], [-11.79, 9.19, 23.78], [-13.44, 8.51, 24.48], [-8.87, 10.89, 6.56], [-10.35, 6.8, 7.54], [-11.83, 8.0, 8.32], [-7.39, 10.18, 8.91], [-8.88, 9.14, 9.78], [-10.35, 8.33, 10.68], [-8.87, 10.62, 11.19], [-10.35, 6.88, 12.09], [-11.83, 7.78, 12.99], [-7.39, 10.07, 13.49], [-8.87, 9.18, 14.39], [-10.35, 8.28, 15.29], [-8.87, 10.57, 15.78], [-10.35, 6.88, 16.68], [-11.83, 7.78, 17.58], [-7.39, 10.07, 18.08], [-8.87, 9.18, 18.98], [-10.34, 8.32, 19.91], [-8.86, 10.61, 20.44], [-10.42, 6.97, 21.32], [-11.84, 7.91, 22.18], [-7.43, 10.29, 22.83], [-8.84, 9.01, 23.55], [-10.31, 8.4, 24.47], [-5.92, 6.3, 6.56], [-4.44, 6.8, 7.54], [-5.91, 8.0, 8.32], [-4.44, 5.59, 8.91], [-5.92, 4.55, 9.78], [-4.44, 8.33, 10.68], [-5.91, 6.04, 11.19], [-4.44, 6.88, 12.09], [-5.91, 7.78, 12.99], [-4.44, 5.49, 13.49], [-5.91, 4.59, 14.39], [-4.44, 8.28, 15.29], [-5.91, 5.98, 15.78], [-4.44, 6.88, 16.68], [-5.91, 7.78, 17.58], [-4.44, 5.49, 18.08], [-5.91, 4.59, 18.98], [-4.42, 8.32, 19.91], [-5.89, 6.01, 20.42], [-4.43, 6.89, 21.3], [-5.92, 7.91, 22.09], [-4.48, 5.7, 22.84], [-5.93, 4.5, 23.71], [-4.63, 8.58, 24.6], [-8.87, 6.3, 6.56], [-7.4, 6.8, 7.54], [-8.87, 8.0, 8.32], [-7.39, 5.59, 8.91], [-5.92, 9.14, 9.78], [-7.39, 8.33, 10.68], [-8.87, 6.04, 11.19], [-7.39, 6.88, 12.09], [-8.87, 7.78, 12.99], [-7.39, 5.49, 13.49], [-5.91, 9.18, 14.39], [-7.39, 8.28, 15.29], [-8.87, 5.98, 15.78], [-7.39, 6.88, 16.68], [-8.87, 7.78, 17.58], [-7.39, 5.49, 18.08], [-5.91, 9.18, 18.98], [-7.4, 8.29, 19.89], [-8.89, 5.98, 20.46], [-7.41, 6.82, 21.19], [-8.84, 7.86, 22.16], [-7.34, 5.69, 22.79], [-5.91, 9.23, 23.3], [-7.29, 8.41, 24.46], [-2.96, 6.3, 6.56], [-1.48, 6.8, 7.54], [-2.95, 8.0, 8.32], [-1.48, 5.59, 8.91], [-2.97, 4.55, 9.78], [-4.44, 3.74, 10.68], [-2.96, 6.04, 11.19], [-1.48, 6.88, 12.09], [-2.96, 7.78, 12.99], [-1.48, 5.49, 13.49], [-2.96, 4.59, 14.39], [-4.44, 3.69, 15.29], [-2.96, 5.98, 15.78], [-1.48, 6.88, 16.68], [-2.96, 7.78, 17.58], [-1.48, 5.49, 18.08], [-2.96, 4.59, 18.98], [-4.43, 3.75, 19.92], [-2.96, 6.03, 20.45], [-1.5, 6.9, 21.31], [-2.98, 7.89, 22.28], [-1.44, 5.7, 22.75], [-3.01, 4.58, 23.47], [-4.38, 3.91, 24.48], [-0.0, 1.71, 6.56], [-13.31, 11.39, 7.54], [0.0, 3.41, 8.32], [-13.31, 10.18, 8.91], [-11.84, 13.73, 9.78], [1.48, 3.74, 10.68], [0.0, 1.45, 11.19], [1.48, 2.29, 12.09], [-0.0, 3.19, 12.99], [-13.31, 10.07, 13.49], [0.0, 0.0, 14.39], [1.48, 3.69, 15.29], [-0.0, 1.4, 15.78], [1.48, 2.29, 16.68], [-0.0, 3.19, 17.58], [-13.31, 10.07, 18.08], [0.0, 0.0, 18.98], [1.46, 3.73, 19.9], [-0.03, 1.43, 20.43], [-13.26, 11.42, 21.19], [-0.0, 3.3, 22.19], [-13.3, 10.29, 22.73], [0.02, 0.07, 23.32], [1.56, 3.95, 24.48], [-0.0, 6.3, 6.56], [-1.48, 2.21, 7.54], [-2.95, 3.41, 8.32], [-1.48, 1.0, 8.91], [-0.01, 4.55, 9.78], [-1.48, 3.74, 10.68], [0.0, 6.04, 11.19], [-1.48, 2.29, 12.09], [-2.96, 3.19, 12.99], [1.48, 5.49, 13.49], [-0.0, 4.59, 14.39], [-1.48, 3.69, 15.29], [-0.0, 5.98, 15.78], [-1.48, 2.29, 16.68], [-2.96, 3.19, 17.58], [1.48, 5.49, 18.08], [-0.0, 4.59, 18.98], [-1.48, 3.74, 19.92], [-0.01, 6.04, 20.42], [-1.5, 2.32, 21.22], [-2.95, 3.34, 22.16], [-1.53, 1.16, 22.79], [0.05, 4.52, 23.48], [-1.47, 4.12, 24.59], [-10.1, 6.96, 47.2], [-4.46, 8.03, 47.15], [-7.86, 7.42, 47.15], [-3.69, 6.2, 45.63], [-7.64, 5.43, 45.65], [-6.65, 9.64, 44.21], [-5.67, 5.81, 44.21], [-10.1, 6.96, 42.78], [-6.16, 7.72, 42.78], [-4.19, 8.11, 41.36], [-8.13, 7.34, 41.36], [-3.7, 6.19, 39.92], [-7.64, 5.43, 39.92], [-6.66, 9.63, 38.52], [-5.67, 5.81, 38.52], [-10.1, 6.96, 37.08], [-6.16, 7.72, 37.08], [-4.19, 8.11, 35.66], [-8.13, 7.34, 35.66], [-3.7, 6.19, 34.23], [-7.64, 5.43, 34.23], [-6.66, 9.63, 32.82], [-5.67, 5.81, 32.82], [-10.0, 6.98, 31.38], [-6.11, 7.75, 31.3], [-4.17, 8.16, 29.83], [-8.1, 7.44, 29.91], [-3.73, 6.21, 28.33], [-7.6, 5.58, 28.38], [-6.69, 10.2, 27.07], [-5.69, 5.86, 26.8], [-6.05, 8.14, 26.02], [-5.17, 3.9, 47.2], [0.47, 4.97, 47.15], [-2.93, 4.36, 47.15], [1.23, 3.14, 45.63], [-2.71, 2.37, 45.65], [-1.72, 6.58, 44.21], [-0.74, 2.75, 44.21], [-5.18, 3.9, 42.78], [-1.23, 4.66, 42.78], [0.74, 5.05, 41.36], [-3.2, 4.28, 41.36], [1.23, 3.14, 39.92], [-2.71, 2.37, 39.92], [-1.73, 6.58, 38.52], [-0.74, 2.75, 38.52], [-5.18, 3.9, 37.08], [-1.23, 4.66, 37.08], [0.74, 5.05, 35.66], [-3.2, 4.28, 35.66], [1.23, 3.14, 34.23], [-2.71, 2.37, 34.23], [-1.73, 6.58, 32.82], [-0.74, 2.75, 32.82], [-5.2, 3.89, 31.31], [-1.31, 4.65, 31.33], [0.71, 4.96, 29.99], [-3.26, 4.28, 29.86], [1.13, 2.93, 28.65], [-2.73, 2.26, 28.5], [-1.7, 6.62, 26.98], [-0.63, 2.18, 27.14], [-1.26, 4.35, 26.49], [-0.24, 0.84, 47.2], [-9.38, 11.09, 47.15], [-12.79, 10.48, 47.15], [-8.62, 9.25, 45.63], [-12.57, 8.49, 45.65], [-11.58, 12.7, 44.21], [-10.6, 8.86, 44.21], [-0.25, 0.84, 42.78], [-11.09, 10.78, 42.78], [-9.12, 11.16, 41.36], [-13.06, 10.4, 41.36], [-8.63, 9.25, 39.92], [-12.57, 8.49, 39.92], [-11.58, 12.69, 38.52], [-10.6, 8.87, 38.52], [-0.25, 0.84, 37.08], [-11.09, 10.78, 37.08], [-9.12, 11.16, 35.66], [-13.06, 10.4, 35.66], [-8.63, 9.25, 34.23], [-12.57, 8.49, 34.23], [-11.58, 12.69, 32.82], [-10.6, 8.87, 32.82], [-0.34, 0.81, 31.43], [-11.06, 10.79, 31.38], [-9.03, 11.21, 30.05], [-13.12, 10.31, 30.15], [-8.57, 9.43, 28.47], [-12.49, 8.53, 28.64], [-11.45, 12.03, 27.51], [-10.78, 9.62, 27.24], [-11.88, 11.62, 25.14]], "relaxed_positions_A": [[-11.83, 10.89, 6.56], [-10.35, 11.39, 7.54], [-11.83, 12.59, 8.32], [-10.35, 10.18, 8.91], [-11.84, 9.14, 9.78], [-13.31, 8.33, 10.68], [-11.83, 10.62, 11.19], [-10.35, 11.47, 12.09], [-11.83, 12.37, 12.99], [-10.35, 10.07, 13.49], [-11.83, 9.18, 14.39], [-13.31, 8.28, 15.29], [-11.83, 10.57, 15.78], [-10.35, 11.47, 16.68], [-11.83, 12.37, 17.58], [-10.35, 10.07, 18.08], [-11.83, 9.18, 18.98], [-13.31, 8.31, 19.87], [-11.81, 10.59, 20.41], [-10.28, 11.45, 21.37], [-11.83, 12.5, 22.1], [-10.32, 10.24, 22.81], [-11.79, 9.23, 23.85], [-13.45, 8.5, 24.48], [-8.87, 10.89, 6.56], [-10.35, 6.8, 7.54], [-11.83, 8.0, 8.32], [-7.39, 10.18, 8.91], [-8.88, 9.14, 9.78], [-10.35, 8.33, 10.68], [-8.87, 10.62, 11.19], [-10.35, 6.88, 12.09], [-11.83, 7.78, 12.99], [-7.39, 10.07, 13.49], [-8.87, 9.18, 14.39], [-10.35, 8.28, 15.29], [-8.87, 10.57, 15.78], [-10.35, 6.88, 16.68], [-11.83, 7.78, 17.58], [-7.39, 10.07, 18.08], [-8.87, 9.18, 18.98], [-10.34, 8.3, 19.88], [-8.85, 10.59, 20.43], [-10.42, 6.97, 21.35], [-11.84, 7.9, 22.17], [-7.4, 10.28, 22.8], [-8.85, 9.01, 23.54], [-10.28, 8.37, 24.44], [-5.92, 6.3, 6.56], [-4.44, 6.8, 7.54], [-5.91, 8.0, 8.32], [-4.44, 5.59, 8.91], [-5.92, 4.55, 9.78], [-4.44, 8.33, 10.68], [-5.91, 6.04, 11.19], [-4.44, 6.88, 12.09], [-5.91, 7.78, 12.99], [-4.44, 5.49, 13.49], [-5.91, 4.59, 14.39], [-4.44, 8.28, 15.29], [-5.91, 5.98, 15.78], [-4.44, 6.88, 16.68], [-5.91, 7.78, 17.58], [-4.44, 5.49, 18.08], [-5.91, 4.59, 18.98], [-4.42, 8.3, 19.88], [-5.89, 5.99, 20.42], [-4.43, 6.89, 21.32], [-5.91, 7.91, 22.08], [-4.46, 5.69, 22.84], [-5.93, 4.53, 23.76], [-4.6, 8.55, 24.58], [-8.87, 6.3, 6.56], [-7.4, 6.8, 7.54], [-8.87, 8.0, 8.32], [-7.39, 5.59, 8.91], [-5.92, 9.14, 9.78], [-7.39, 8.33, 10.68], [-8.87, 6.04, 11.19], [-7.39, 6.88, 12.09], [-8.87, 7.78, 12.99], [-7.39, 5.49, 13.49], [-5.91, 9.18, 14.39], [-7.39, 8.28, 15.29], [-8.87, 5.98, 15.78], [-7.39, 6.88, 16.68], [-8.87, 7.78, 17.58], [-7.39, 5.49, 18.08], [-5.91, 9.18, 18.98], [-7.39, 8.27, 19.85], [-8.88, 5.97, 20.43], [-7.41, 6.81, 21.2], [-8.83, 7.87, 22.12], [-7.34, 5.67, 22.77], [-5.9, 9.21, 23.32], [-7.3, 8.39, 24.44], [-2.96, 6.3, 6.56], [-1.48, 6.8, 7.54], [-2.95, 8.0, 8.32], [-1.48, 5.59, 8.91], [-2.97, 4.55, 9.78], [-4.44, 3.74, 10.68], [-2.96, 6.04, 11.19], [-1.48, 6.88, 12.09], [-2.96, 7.78, 12.99], [-1.48, 5.49, 13.49], [-2.96, 4.59, 14.39], [-4.44, 3.69, 15.29], [-2.96, 5.98, 15.78], [-1.48, 6.88, 16.68], [-2.96, 7.78, 17.58], [-1.48, 5.49, 18.08], [-2.96, 4.59, 18.98], [-4.43, 3.72, 19.88], [-2.96, 6.02, 20.43], [-1.53, 6.9, 21.33], [-2.97, 7.88, 22.26], [-1.43, 5.66, 22.71], [-3.0, 4.56, 23.48], [-4.37, 3.86, 24.45], [-0.0, 1.71, 6.56], [-13.31, 11.39, 7.54], [0.0, 3.41, 8.32], [-13.31, 10.18, 8.91], [-11.84, 13.73, 9.78], [1.48, 3.74, 10.68], [0.0, 1.45, 11.19], [1.48, 2.29, 12.09], [0.0, 3.19, 12.99], [-13.31, 10.07, 13.49], [0.0, 0.0, 14.39], [1.48, 3.69, 15.29], [0.0, 1.4, 15.78], [1.48, 2.29, 16.68], [0.0, 3.19, 17.58], [-13.31, 10.07, 18.08], [0.0, 0.0, 18.98], [1.46, 3.7, 19.87], [-0.02, 1.41, 20.41], [-13.26, 11.42, 21.21], [-0.0, 3.29, 22.16], [-13.29, 10.28, 22.73], [0.03, 0.07, 23.31], [1.56, 3.9, 24.45], [-0.0, 6.3, 6.56], [-1.48, 2.21, 7.54], [-2.95, 3.41, 8.32], [-1.48, 1.0, 8.91], [-0.01, 4.55, 9.78], [-1.48, 3.74, 10.68], [0.0, 6.04, 11.19], [-1.48, 2.29, 12.09], [-2.96, 3.19, 12.99], [1.48, 5.49, 13.49], [0.0, 4.59, 14.39], [-1.48, 3.69, 15.29], [0.0, 5.98, 15.78], [-1.48, 2.29, 16.68], [-2.96, 3.19, 17.58], [1.48, 5.49, 18.08], [0.0, 4.59, 18.98], [-1.47, 3.72, 19.88], [-0.0, 6.02, 20.4], [-1.51, 2.3, 21.21], [-2.94, 3.33, 22.15], [-1.52, 1.13, 22.77], [0.05, 4.51, 23.47], [-1.45, 4.11, 24.58], [-10.14, 6.94, 47.17], [-4.5, 8.01, 47.12], [-7.9, 7.4, 47.12], [-3.74, 6.18, 45.6], [-7.68, 5.41, 45.62], [-6.69, 9.63, 44.18], [-5.71, 5.79, 44.18], [-10.15, 6.94, 42.75], [-6.2, 7.71, 42.75], [-4.23, 8.09, 41.33], [-8.17, 7.32, 41.33], [-3.74, 6.18, 39.89], [-7.68, 5.41, 39.89], [-6.7, 9.62, 38.49], [-5.71, 5.8, 38.49], [-10.15, 6.94, 37.05], [-6.2, 7.71, 37.05], [-4.23, 8.09, 35.63], [-8.17, 7.32, 35.63], [-3.74, 6.18, 34.2], [-7.68, 5.41, 34.2], [-6.7, 9.62, 32.79], [-5.71, 5.8, 32.79], [-10.03, 6.97, 31.35], [-6.15, 7.74, 31.29], [-4.22, 8.13, 29.8], [-8.13, 7.44, 29.87], [-3.75, 6.18, 28.31], [-7.64, 5.55, 28.36], [-6.72, 10.19, 27.01], [-5.72, 5.82, 26.74], [-6.13, 8.09, 26.06], [-5.22, 3.89, 47.17], [0.43, 4.96, 47.12], [-2.98, 4.34, 47.12], [1.19, 3.12, 45.6], [-2.75, 2.36, 45.62], [-1.76, 6.57, 44.18], [-0.78, 2.73, 44.18], [-5.22, 3.88, 42.75], [-1.27, 4.65, 42.75], [0.7, 5.03, 41.33], [-3.24, 4.27, 41.33], [1.19, 3.12, 39.89], [-2.75, 2.35, 39.89], [-1.77, 6.56, 38.49], [-0.78, 2.74, 38.49], [-5.22, 3.88, 37.05], [-1.27, 4.65, 37.05], [0.7, 5.03, 35.63], [-3.24, 4.27, 35.63], [1.19, 3.12, 34.2], [-2.75, 2.35, 34.2], [-1.77, 6.56, 32.79], [-0.78, 2.74, 32.79], [-5.23, 3.88, 31.29], [-1.35, 4.63, 31.33], [0.66, 4.95, 29.97], [-3.29, 4.26, 29.85], [1.07, 2.93, 28.64], [-2.78, 2.24, 28.49], [-1.73, 6.6, 26.93], [-0.68, 2.16, 27.12], [-1.28, 4.33, 26.52], [-0.29, 0.83, 47.17], [-9.43, 11.07, 47.12], [-12.83, 10.46, 47.12], [-8.67, 9.24, 45.6], [-12.61, 8.47, 45.62], [-11.62, 12.68, 44.18], [-10.64, 8.85, 44.18], [-0.29, 0.83, 42.75], [-11.13, 10.77, 42.75], [-9.16, 11.15, 41.33], [-13.1, 10.38, 41.33], [-8.67, 9.24, 39.89], [-12.61, 8.47, 39.89], [-11.63, 12.68, 38.49], [-10.64, 8.85, 38.49], [-0.29, 0.83, 37.05], [-11.13, 10.77, 37.05], [-9.16, 11.15, 35.63], [-13.1, 10.38, 35.63], [-8.67, 9.24, 34.2], [-12.61, 8.47, 34.2], [-11.63, 12.68, 32.79], [-10.64, 8.85, 32.79], [-0.38, 0.8, 31.4], [-11.1, 10.77, 31.37], [-9.08, 11.19, 30.02], [-13.16, 10.3, 30.13], [-8.59, 9.41, 28.42], [-12.52, 8.53, 28.61], [-11.5, 12.02, 27.51], [-10.84, 9.61, 27.19], [-11.84, 11.65, 25.15]], "largest_force_eV_per_A": 0.063}, "notes_on_the_results": {"warnings": ["AlGaAs₂'s bare levels, and so the dipole, are those of its partly filled plane, and may be far from a real surface's. So may the line-up, where the crystals hardly bond.", "In r²SCAN's narrower gaps the two crystals' bands overlap, so charge that passes between them may make the offsets too small.", "The joined cell has rearranged, moving an atom of Ga in AlGaAs₂ by 1.2 Å, and another search could end elsewhere.", "Alone, the slab of AlGaAs₂ has rearranged, moving an atom of Ga by 1.2 Å. Its bare levels are that slab's, and the work is measured against it."]}, "run_times": ["structure search with the learned potential PET-MAD and D3 (264 atoms): 616 s on 16 vCPUs (AMD EPYC).", "r²SCAN+rVV10 potentials and edges of a bulk crystal in our DFT code, 2 runs (4 to 6 atoms): 4 to 7 s each on 16 vCPUs (AMD EPYC, Intel Xeon).", "HSE06 band edges of a bulk crystal in our DFT code, 2 runs (4 to 6 atoms): 6 to 9 s each on 16 vCPUs (AMD EPYC).", "r²SCAN+rVV10 relaxation of a slab in our DFT code, 3 runs (96 to 264 atoms): 118 to 1,934 s each on 16 vCPUs (AMD EPYC).", "r²SCAN+rVV10 single point of a slab in our DFT code, 3 runs (96 to 264 atoms): 81 to 398 s each on 16 vCPUs (AMD EPYC, Intel Xeon)."]}